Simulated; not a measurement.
{"property": "segregation of a dopant, solute or vacancy to a planar fault", "host": "W", "host_structure": "bcc", "fault": "top of the slip by 1/2[1 -1 1] on (1 1 0)", "guest": "Ga on a site of W", "series": ["Guests on sites of W at the top of the slip by 1/2[1 -1 1] on (1 1 0) in bcc W"], "definition": "A segregation energy is that of the cell with the guest at a site, less that with it at the reference, 10.2 Å from the fault's middle. A negative one means that the fault binds the guest. The crystal has slipped by 0.50 of the vector, where its energy is highest, so a negative one lowers the barrier to slip.", "method": "r²SCAN, with plane waves and PAW, in a fixed periodic cell of 120 sites, in which the faults lie 23 Å apart and the guest 9.0 Å from its images. The learned potential PET-MAD, which knows no charge, relaxed 15 starts, with the guest or its neighbours pushed off each site. r²SCAN relaxed every atom, from each ideal site, keeping each start's symmetry, with each atomic plane's centre held sideways. The plane waves faded out smoothly about a cutoff of 360 eV, with Gaussian smearing of 0.2 eV, and energies are taken to zero width. It was relaxed on 4×3×1 k-points, and its energy is on 7×6×2 (generalised). The DFT code's search for lower electronic states ran on each final structure, on the coarser mesh, and included magnetic ones. PBEsol and RPBE repeated the main sites as single points on r²SCAN's structures, at 330 and 330 eV. The structures were scaled by 0.995 for PBEsol and 1.009 for RPBE, which brings the pure host to that functional's own volume. There is no spin–orbit coupling, and no vibration or temperature. Neighbours are listed out to 3.35 Å, or to 1.22 times the nearest one's distance if that is more.", "known_errors": "These segregation energies haven't been checked against measurements. Wider or longer cells, or denser k-meshes, moved the energies of ten substitutional solutes in nonmagnetic elemental metals by 0.005 eV (5%) on average, and at most by 0.02. Larger cells weren't tried in compounds. A search with three times the starts and no symmetry changed one of 13 cases drawn at random, none of them an interstitial, by over 0.01 eV. That was Ni in TiN, by 0.06, which can leave its site in several directions. A metal's expansion is an estimate, corrected by the finer mesh's stress and a guessed stiffness, and can differ by 0.05 Å from its relaxed structure's.", "segregation_energy_on_the_site_nearest_the_fault's_middle_eV": {"r2SCAN": -0.828, "PBEsol": -0.749, "RPBE": -0.739}, "agreement": "The methods agree on the sign. They span 0.089, or 12% of their mean size.", "sites": [{"height_ang": -1.22, "segregation_energy_eV": {"r2SCAN": -0.828, "PBEsol": -0.749, "RPBE": -0.739}, "r2SCAN": {"without_the_guest": {"neighbours_ang": "6 W at 2.744, 2 W at 2.796, 4 W at 3.169", "bader_charge_e": 0.0}, "neighbours_ang": "2 W at 2.731, 1 W at 2.739, 1 W at 2.744, 2 W at 2.765, 2 W at 2.790, 2 W at 3.110, 1 W at 3.140, 1 W at 3.146", "move_off_the_site_ang": 0.04, "bader_charge_e": -0.12, "segregation_on_the_coarser_mesh_eV": -0.863}}, {"height_ang": -3.46, "segregation_energy_eV": {"r2SCAN": 0.023, "PBEsol": 0.06, "RPBE": 0.045}, "r2SCAN": {"without_the_guest": {"neighbours_ang": "2 W at 2.738, 6 W at 2.744, 2 W at 3.164, 4 W at 3.169", "bader_charge_e": 0.0}, "neighbours_ang": "1 W at 2.757, 1 W at 2.762, 1 W at 2.770, 5 W at 2.776, 1 W at 3.119, 3 W at 3.127, 1 W at 3.144, 1 W at 3.151", "move_off_the_site_ang": 0.0, "bader_charge_e": -0.06, "segregation_on_the_coarser_mesh_eV": 0.031}}, {"height_ang": -5.69, "segregation_energy_eV": {"r2SCAN": 0.043}, "r2SCAN": {"without_the_guest": {"neighbours_ang": "2 W at 2.738, 6 W at 2.744, 4 W at 3.166, 2 W at 3.169", "bader_charge_e": 0.0}, "neighbours_ang": "2 W at 2.765, 4 W at 2.770, 2 W at 2.774, 2 W at 3.127, 2 W at 3.135, 1 W at 3.143, 1 W at 3.149", "move_off_the_site_ang": 0.0, "bader_charge_e": -0.04, "segregation_on_the_coarser_mesh_eV": 0.046}}, {"height_ang": -7.93, "segregation_energy_eV": {"r2SCAN": 0.022}, "r2SCAN": {"without_the_guest": {"neighbours_ang": "8 W at 2.745, 6 W at 3.169", "bader_charge_e": 0.0}, "neighbours_ang": "3 W at 2.769, 5 W at 2.774, 2 W at 3.132, 2 W at 3.137, 1 W at 3.141, 1 W at 3.147", "move_off_the_site_ang": 0.0, "bader_charge_e": -0.04, "segregation_on_the_coarser_mesh_eV": 0.028}}, {"height_ang": -10.18, "role": "the reference", "stands_at_eV": 0.0, "r2SCAN": {"without_the_guest": {"neighbours_ang": "8 W at 2.744, 6 W at 3.169", "bader_charge_e": 0.0}, "neighbours_ang": "4 W at 2.769, 4 W at 2.775, 2 W at 3.132, 3 W at 3.139, 1 W at 3.147", "move_off_the_site_ang": 0.0, "bader_charge_e": -0.04}}], "change_in_the_fault's_energy_for_each_percent_of_those_sites_mJ_per_m2": {"about": "It's an estimate for dilute guests spread at random, with no segregation. One part sums the energies on the 6 atomic planes of W nearest the fault, and is uncertain by about 3.0, from the reference alone. The other is from the clean fault's energies in the DFT code under biaxial strains of ±2%, as each per cent changes the lattice by −0.027%, taken as alike along all axes.", "r2SCAN": -34.9, "its_parts": {"from_the_sites": -34.4, "from_the_lattice": -0.5}}, "relaxation_volume_at_the_reference_from_the_cell's_pressure_r2SCAN_ang3": -1.3, "clean_fault_r2SCAN": {"energy_mJ_per_m2": 1942, "expansion_along_the_normal_ang": 0.18, "volume_for_each_site_ang3": 16.04}, "perfect_crystal_r2SCAN": {"space_group": "Im-3m (229)", "unstrained_cell_to_which_the_indices_refer": {"a_ang": 3.169, "b_ang": 3.169, "c_ang": 3.169, "alpha": 90.0, "beta": 90.0, "gamma": 90.0}, "bulk_modulus_at_fixed_shape_and_sites_GPa": 319}, "structures_r2SCAN": {"about": "The atoms are those nearest the guest, in Å from it, with z along the fault's normal.", "cell_ang": [[7.318, -5.175, 0.0], [1.83, 10.35, 0.0], [0.457, -1.294, 22.59]], "at_a_height_of_-1.22_ang": ["Ga 0.000 0.000 0.000", "W 0.918 1.305 -2.213", "W -0.924 -1.310 -2.213", "W 2.739 -0.011 0.060", "W -2.743 0.003 0.059", "W 1.363 -0.025 2.403", "W -1.372 0.020 2.403", "W -0.927 2.629 0.032", "W 0.921 -2.636 0.031", "W 1.805 -1.281 -2.184", "W -1.811 1.277 -2.185", "W 1.805 2.569 0.032", "W -1.812 -2.572 0.033", "W 0.468 2.620 2.489", "W -0.474 -2.626 2.490", "W 2.281 -2.579 2.453", "W -2.284 2.577 2.457", "W -0.002 -0.002 -4.442", "W 3.661 1.289 -2.201", "W -0.006 3.884 -2.204", "W -3.666 -1.295 -2.202", "W 0.002 -3.889 -2.204", "W 3.657 -2.588 0.013", "W 3.201 2.586 2.466", "W 4.114 0.005 2.478", "W -3.205 -2.593 2.468", "W 0.454 -1.290 4.693", "W -0.458 1.285 4.694"], "at_the_reference": ["Ga 0.000 0.000 0.000", "W -0.928 2.608 0.002", "W 0.924 1.304 -2.260", "W 0.924 1.302 2.264", "W -0.927 -1.312 -2.259", "W 2.773 -0.006 0.000", "W 0.924 -2.615 0.001", "W -0.927 -1.310 2.265", "W -2.776 -0.002 0.002", "W -1.810 1.276 -2.213", "W 1.809 -1.283 -2.213", "W -1.812 1.277 2.220", "W 1.809 -1.284 2.220", "W 1.814 2.563 0.001", "W -1.816 -2.570 0.001", "W -0.004 3.882 -2.235", "W 3.663 1.288 -2.236", "W -0.002 -0.004 -4.482", "W -0.004 3.881 2.242", "W 3.658 -2.591 0.001", "W 3.663 1.288 2.242", "W -0.002 -0.003 4.485", "W -3.666 -1.295 -2.235", "W 0.002 -3.888 -2.235", "W 0.002 -3.888 2.242", "W -3.666 -1.295 2.242"]}, "run_times": ["r²SCAN relaxation of the perfect crystal, in the DFT code (1 atoms): 11 s on 8 vCPUs (AMD EPYC).", "r²SCAN single points of the perfect crystal, in the DFT code (10 atoms): 65 s on 8 vCPUs (AMD EPYC).", "r²SCAN relaxations and single points along a slip, in the DFT code (10 atoms): 634 s on 16 vCPUs (AMD EPYC).", "a search of a guest's sites and forms on the learned potential PET-MAD (120 atoms): 55 s on 16 vCPUs (AMD EPYC).", "r²SCAN runs of the wide cell without a guest, in the DFT code, 2 runs (120 atoms): 214 to 864 s each on 16 vCPUs (AMD EPYC).", "r²SCAN relaxation and single point of a guest at one site, in the DFT code, 5 runs (120 atoms): 1,256 to 2,877 s each on 16 vCPUs (AMD EPYC, AMD EPYC 9R45, Intel Xeon, Intel Xeon 6975P-C).", "PBEsol search for the perfect crystal's volume, in the DFT code (1 atoms): 5 s on 8 vCPUs (AMD EPYC).", "PBEsol single points on r²SCAN's structures, in the DFT code, 3 runs (120 atoms): 529 to 1,340 s each on 16 vCPUs (AMD EPYC 9755, Intel Xeon, Intel Xeon 6975P-C).", "RPBE search for the perfect crystal's volume, in the DFT code (1 atoms): 5 s on 8 vCPUs (AMD EPYC).", "RPBE single points on r²SCAN's structures, in the DFT code, 3 runs (120 atoms): 912 to 1,421 s each on 16 vCPUs (AMD EPYC 9755)."]}